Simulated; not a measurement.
{"series": "The slip by 1/2[1 -1 0] on (1 1 1), in the shuffle set in zinc-blende SiC, by free carriers", "what_changes": "the free carriers", "about": "These values are gathered from the members' own records, and the series may have further members that aren't given here. A pair of members is compared in the methods that have both. The methods disagree on it if two put it in opposite orders, each by more than any stated margin, and it's otherwise too close to tell if one is within that margin. Signs are counted likewise. A percentage is null where the mean size is within the margin. Agreement between methods doesn't show that they're right.", "quantities": [{"quantity": "the highest energy on the straight path, in mJ/m²", "methods_and_checks": [{"for": ["10×10²⁰ free electrons per cm³", "2×10²⁰ free electrons per cm³", "2×10²⁰ free holes per cm³", "10×10²⁰ free holes per cm³"], "about": "r²SCAN relaxed a member in our DFT code, with plane waves and PAW, and any other functional is a single point on that structure, scaled to its own volume but for HSE06 and TASK. The carriers have a uniform background of opposite charge in place of dopants, in the neutral crystal's lattice. The smearing weakens their binding, and a deep level can draw only on the carriers of this short cell. The energy of slip hasn't been checked against measurements. The effect of strain or of carriers hasn't been checked against measurements."}, {"for": ["none"], "about": "r²SCAN relaxed a member in our DFT code, with plane waves and PAW, and any other functional is a single point on that structure, scaled to its own volume but for HSE06 and TASK. The energy of slip hasn't been checked against measurements."}], "members": [{"member": "10×10²⁰ free electrons per cm³", "r2SCAN": 4072.0, "HSE06": 4154.0, "PBEsol": 3688.0, "LDA": 3804.0}, {"member": "2×10²⁰ free electrons per cm³", "r2SCAN": 4147.0, "HSE06": 4218.0, "PBEsol": 3717.0, "LDA": 3837.0}, {"member": "none", "r2SCAN": 4159.0, "HSE06": 4226.0, "PBEsol": 3716.0, "LDA": 3839.0, "r2SCAN in VASP": 4188.0}, {"member": "2×10²⁰ free holes per cm³", "r2SCAN": 4139.0, "HSE06": 4202.0, "PBEsol": 3699.0, "LDA": 3821.0}, {"member": "10×10²⁰ free holes per cm³", "r2SCAN": 4064.0, "HSE06": 4103.0, "PBEsol": 3634.0, "LDA": 3755.0}], "agreement": {"margin": 5.0, "all methods": {"on_each_member's_sign": {"agree": 5, "disagree": 0}, "on_each_pair's_order": {"agree": 9, "disagree": 0, "too_close_to_tell": 1}}, "HSE06 against r2SCAN": {"on_each_member's_sign": {"agree": 5, "disagree": 0}, "on_each_pair's_order": {"agree": 10, "disagree": 0}, "mean_difference": 64.4, "mean_absolute_difference_as_percent_of_the_mean_size": 1.6, "mean_absolute_difference_in_changes_between_members_as_percent_of_their_mean_size": 35.5}, "PBEsol against r2SCAN": {"on_each_member's_sign": {"agree": 5, "disagree": 0}, "on_each_pair's_order": {"agree": 9, "disagree": 0, "too_close_to_tell": 1}, "mean_difference": -425.0, "mean_absolute_difference_as_percent_of_the_mean_size": 10.3, "mean_absolute_difference_in_changes_between_members_as_percent_of_their_mean_size": 48.3}, "LDA against r2SCAN": {"on_each_member's_sign": {"agree": 5, "disagree": 0}, "on_each_pair's_order": {"agree": 9, "disagree": 0, "too_close_to_tell": 1}, "mean_difference": -305.0, "mean_absolute_difference_as_percent_of_the_mean_size": 7.4, "mean_absolute_difference_in_changes_between_members_as_percent_of_their_mean_size": 42.6}}}, {"quantity": "the highest energy on the path that relaxes sideways, in mJ/m²", "methods_and_checks": [{"for": ["10×10²⁰ free electrons per cm³", "2×10²⁰ free electrons per cm³", "2×10²⁰ free holes per cm³", "10×10²⁰ free holes per cm³"], "about": "r²SCAN relaxed a member in our DFT code, with plane waves and PAW, and any other functional is a single point on that structure, scaled to its own volume but for HSE06 and TASK. The carriers have a uniform background of opposite charge in place of dopants, in the neutral crystal's lattice. The smearing weakens their binding, and a deep level can draw only on the carriers of this short cell. The energy of slip hasn't been checked against measurements. The effect of strain or of carriers hasn't been checked against measurements."}, {"for": ["none"], "about": "r²SCAN relaxed a member in our DFT code, with plane waves and PAW, and any other functional is a single point on that structure, scaled to its own volume but for HSE06 and TASK. The energy of slip hasn't been checked against measurements."}], "members": [{"member": "10×10²⁰ free electrons per cm³", "r2SCAN": 3757.0, "HSE06": 3794.0, "PBEsol": 3331.0, "LDA": 3433.0}, {"member": "2×10²⁰ free electrons per cm³", "r2SCAN": 3800.0, "HSE06": 3826.0, "PBEsol": 3344.0, "LDA": 3451.0}, {"member": "none", "r2SCAN": 3808.0, "HSE06": 3830.0, "PBEsol": 3341.0, "LDA": 3451.0, "r2SCAN in VASP": 3841.0}, {"member": "2×10²⁰ free holes per cm³", "r2SCAN": 3790.0, "HSE06": 3808.0, "PBEsol": 3326.0, "LDA": 3435.0}, {"member": "10×10²⁰ free holes per cm³", "r2SCAN": 3723.0, "HSE06": 3720.0, "PBEsol": 3268.0, "LDA": 3377.0}], "agreement": {"margin": 5.0, "all methods": {"on_each_member's_sign": {"agree": 5, "disagree": 0}, "on_each_pair's_order": {"agree": 8, "disagree": 0, "too_close_to_tell": 2}}, "HSE06 against r2SCAN": {"on_each_member's_sign": {"agree": 5, "disagree": 0}, "on_each_pair's_order": {"agree": 9, "disagree": 0, "too_close_to_tell": 1}, "mean_difference": 20.0, "mean_absolute_difference_as_percent_of_the_mean_size": 0.6, "mean_absolute_difference_in_changes_between_members_as_percent_of_their_mean_size": 41.3}, "PBEsol against r2SCAN": {"on_each_member's_sign": {"agree": 5, "disagree": 0}, "on_each_pair's_order": {"agree": 8, "disagree": 0, "too_close_to_tell": 2}, "mean_difference": -454.0, "mean_absolute_difference_as_percent_of_the_mean_size": 12.0, "mean_absolute_difference_in_changes_between_members_as_percent_of_their_mean_size": 42.7}, "LDA against r2SCAN": {"on_each_member's_sign": {"agree": 5, "disagree": 0}, "on_each_pair's_order": {"agree": 8, "disagree": 0, "too_close_to_tell": 2}, "mean_difference": -346.0, "mean_absolute_difference_as_percent_of_the_mean_size": 9.2, "mean_absolute_difference_in_changes_between_members_as_percent_of_their_mean_size": 35.2}}}]}